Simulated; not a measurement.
{"property": "segregation of a dopant, solute or vacancy to a planar fault", "host": "GaN", "host_structure": "wurtzite", "fault": "I2 stacking fault on (0 0 0 1)", "guest": "Si on a site of N, at a charge of −1", "series": ["Guests on sites of N at the I2 stacking fault on (0 0 0 1) in wurtzite GaN"], "definition": "A segregation energy is that of the cell with the guest at a site, less that with it at the reference, 12.6 Å from the fault's middle. A negative one means that the fault binds the guest. The cell has a uniform background of opposite charge, and no free carriers. The record is for this charge alone, which needn't be the stable one. The fault is polar: in r²SCAN an electron's potential energy steps by −0.191 eV across it, as the height rises towards the cation face. So a negative guest lies 0.191 eV higher anywhere below the fault, until free carriers screen the step. Its energies are shifted to count from the crystal on the other side, with the repeated cell's own field taken out. Every method takes r²SCAN's step, so they agree more than they otherwise would.", "method": "r²SCAN, with plane waves and PAW, in a fixed periodic cell of 240 sites, in which the faults lie 26 Å apart and the guest 11.0 Å from its images. The learned potential PET-MAD, which knows no charge, relaxed 24 starts, with the guest or its neighbours pushed off each site. r²SCAN relaxed every atom, from each ideal site, shaken and without symmetry. The plane waves faded out smoothly about a cutoff of 510 eV, with Gaussian smearing of 0.01 eV, and energies are taken to zero width. The k-mesh was 2×2×1, shifted off Γ. The DFT code's search for lower electronic states ran on each final structure, and included magnetic ones. HSE06 and PBEsol repeated the main sites as single points on r²SCAN's structures, at 480 and 480 eV. The structures were scaled by 1.000 for PBEsol, which brings the pure host to that functional's own volume. There is no spin–orbit coupling, and no vibration or temperature. Neighbours are listed out to 2.37 Å, or to 1.22 times the nearest one's distance if that is more.", "known_errors": "No segregation energy has been checked against a measurement. Wider or longer cells moved ten guests' energies by 0.003 eV (3%) on average, and at most by 0.019. A search with about three times the starts, and harder shakes, changed one of 32 cases drawn at random by over 0.01 eV: an interstitial H, by 0.08. None of those guests had a lone pair.", "segregation_energy_on_the_site_nearest_the_fault's_middle_eV": {"r2SCAN": -0.036, "HSE06": -0.055, "PBEsol": -0.011}, "agreement": "The methods agree on the sign. They span 0.044, or 129% of their mean size.", "lowest_site_near_the_fault": {"height_ang": 2.27, "segregation_energy_eV": {"r2SCAN": -0.063, "HSE06": -0.079, "PBEsol": -0.043}}, "sites": [{"height_ang": -0.32, "segregation_energy_eV": {"r2SCAN": -0.036, "HSE06": -0.055, "PBEsol": -0.011}, "r2SCAN": {"without_the_guest": {"stacking": "cubic", "neighbours_ang": "3 Ga at 1.947, 1 Ga at 1.954", "bader_charge_e": -1.66}, "neighbours_ang": "3 Ga at 2.189, 1 Ga at 2.199", "move_off_the_site_ang": 0.0, "gap_on_a_mesh_that_misses_the_band_edges_eV": 1.74}}, {"height_ang": 2.27, "segregation_energy_eV": {"r2SCAN": -0.063, "HSE06": -0.079, "PBEsol": -0.043}, "r2SCAN": {"without_the_guest": {"stacking": "cubic", "neighbours_ang": "3 Ga at 1.947, 1 Ga at 1.954", "bader_charge_e": -1.66}, "neighbours_ang": "4 Ga at 2.191", "move_off_the_site_ang": 0.02, "gap_on_a_mesh_that_misses_the_band_edges_eV": 1.81}}, {"height_ang": -2.92, "segregation_energy_eV": {"r2SCAN": 0.114}, "r2SCAN": {"without_the_guest": {"stacking": "hexagonal", "neighbours_ang": "3 Ga at 1.946, 1 Ga at 1.952", "bader_charge_e": -1.66}, "neighbours_ang": "3 Ga at 2.188, 1 Ga at 2.206", "move_off_the_site_ang": 0.01, "gap_on_a_mesh_that_misses_the_band_edges_eV": 1.64}}, {"height_ang": 4.87, "segregation_energy_eV": {"r2SCAN": -0.004}, "r2SCAN": {"without_the_guest": {"stacking": "hexagonal", "neighbours_ang": "3 Ga at 1.946, 1 Ga at 1.952", "bader_charge_e": -1.67}, "neighbours_ang": "3 Ga at 2.190, 1 Ga at 2.200", "move_off_the_site_ang": 0.01, "gap_on_a_mesh_that_misses_the_band_edges_eV": 1.79}}, {"height_ang": -10.69, "segregation_energy_eV": {"r2SCAN": 0.192}, "r2SCAN": {"without_the_guest": {"stacking": "hexagonal", "neighbours_ang": "3 Ga at 1.946, 1 Ga at 1.952", "bader_charge_e": -1.67}, "neighbours_ang": "3 Ga at 2.190, 1 Ga at 2.201", "move_off_the_site_ang": 0.01, "gap_on_a_mesh_that_misses_the_band_edges_eV": 1.61}}, {"height_ang": 12.64, "role": "the reference", "stands_at_eV": 0.0, "r2SCAN": {"without_the_guest": {"stacking": "hexagonal", "neighbours_ang": "3 Ga at 1.946, 1 Ga at 1.952", "bader_charge_e": -1.67}, "neighbours_ang": "3 Ga at 2.190, 1 Ga at 2.201", "move_off_the_site_ang": 0.01, "gap_on_a_mesh_that_misses_the_band_edges_eV": 1.64}}], "clean_fault_r2SCAN": {"energy_mJ_per_m2": 52.3, "expansion_along_the_normal_ang": 0.009, "volume_for_each_site_ang3": 11.38}, "perfect_crystal_r2SCAN": {"space_group": "P6_3mc (186)", "unstrained_cell_to_which_the_indices_refer": {"a_ang": 3.184, "b_ang": 3.184, "c_ang": 5.184, "alpha": 90.0, "beta": 90.0, "gamma": 120.0}, "bulk_modulus_at_fixed_shape_and_sites_GPa": 197, "unstrained_gap_eV": 2.37}, "structures_r2SCAN": {"about": "The atoms are those nearest the guest, in Å from it, with z along the fault's normal.", "cell_ang": [[9.551, -5.514, 0.0], [0.0, 11.029, 0.0], [-1.592, -0.919, 25.93]], "at_a_height_of_-0.32_ang": ["Si 0.000 0.000 0.000", "Ga 1.787 1.031 0.730", "Ga 0.000 -2.063 0.730", "Ga -1.787 1.031 0.730", "Ga 0.000 0.000 -2.199", "N 1.655 2.847 0.006", "N 3.293 0.009 0.006", "N -1.638 -2.857 0.006", "N 1.638 -2.856 0.006", "N -3.293 0.009 0.006", "N -1.655 2.847 0.006", "N 1.650 -0.953 -2.695", "N 0.000 1.905 -2.695", "N -1.650 -0.953 -2.695", "N 1.654 0.955 2.706", "N 0.000 -1.910 2.706", "N -1.654 0.955 2.706"], "at_the_reference": ["Si 0.000 0.000 0.000", "Ga 1.783 1.029 0.746", "Ga -1.783 1.029 0.746", "Ga 0.000 -2.058 0.746", "Ga 0.000 0.000 -2.201", "Ga 0.000 0.000 3.185", "N 1.660 2.842 0.016", "N 3.291 0.016 0.016", "N -1.632 -2.859 0.016", "N 1.631 -2.858 0.016", "N -3.291 0.016 0.016", "N -1.660 2.842 0.016", "N 1.648 0.951 -2.699", "N 0.000 -1.903 -2.699", "N -1.648 0.951 -2.699", "N -1.652 0.953 2.711", "N 0.000 -1.908 2.711", "N 1.652 0.953 2.711"]}, "run_times": ["r²SCAN relaxation of the perfect crystal, in the DFT code (4 atoms): 12 s on 8 vCPUs (AMD EPYC).", "r²SCAN relaxation of a fault, with single points of it and of the perfect crystal, in the DFT code, 2 runs (20 to 40 atoms): 42 to 134 s each on 16 vCPUs (AMD EPYC).", "a search of a guest's sites and forms on the learned potential PET-MAD (240 atoms): 170 s on 16 vCPUs (AMD EPYC).", "r²SCAN runs of the wide cell without a guest, in the DFT code, 2 runs (240 atoms): 18 to 125 s each on 16 vCPUs (AMD EPYC).", "r²SCAN relaxation and single point of a guest at one site, in the DFT code, 6 runs (240 atoms): 329 to 354 s each on 16 vCPUs (AMD EPYC).", "HSE06 single points on r²SCAN's structures, in the DFT code (240 atoms): 70 s on one H200.", "PBEsol search for the perfect crystal's volume, in the DFT code (4 atoms): 4 s on 8 vCPUs (AMD EPYC).", "PBEsol single points on r²SCAN's structures, in the DFT code, 3 runs (240 atoms): 124 to 211 s each on 16 vCPUs (AMD EPYC)."]}